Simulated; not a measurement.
{"material": "amorphous Al₃₂Si₃₂Ta₂₂Y₁₄ oxide", "family": "silicate, aluminate and oxynitride glasses", "design": {"Al": 32, "Mg": 0, "Sr": 0, "La": 0, "Y": 14, "Sc": 0, "Ta": 22, "Ti": 0, "nitrogen": 0}, "nominal_atomic_percent": {"Al": 11.11, "Si": 11.11, "Ta": 7.64, "Y": 4.86, "O": 65.28}, "method": "One small cell of this glass, which a learned potential quenched from the melt. r²SCAN in the DFT code relaxed the atoms without spin, in a cell whose volume the potential had set, and HSE06 was run on the result. A gap lies between a cell's highest filled and lowest empty levels at Γ, so tail and defect states count. The formation energy is from the elements' crystals and O₂ and N₂ molecules, with no correction. The quench is many orders of magnitude faster than any real melt's, and the glass has no hydrogen or pores, so a deposited film may be denser or lighter. This composition may crystallise or unmix when it is really melted.", "check_against_measurements": "None of these values has been checked against measurements.", "atoms_in_the_cell": {"Al": 8, "O": 51, "Si": 9, "Ta": 6, "Y": 4}, "shows_crystalline_order": false, "formation_energy_ev_per_atom": -3.1, "r2scan_gap_ev": 4.153, "hse06_gap_ev": 5.278, "relaxation": {"converged": true, "steps": 10, "energy_change_ev": -0.158, "largest_force_left_ev_per_angstrom": 0.015}, "structure_from_the_learned_potential": {"cubic_cell_side_angstrom": 10.283, "positions_angstrom": {"Al": [[3.545, 0.787, 2.689], [3.981, 5.268, 9.278], [0.083, 6.81, 4.935], [7.375, 7.564, 4.405], [8.753, 8.67, 6.897], [1.241, 5.603, 10.128], [8.102, 8.975, 1.95], [3.724, 0.544, 7.486]], "O": [[5.361, 5.747, 0.164], [2.505, 0.479, 6.173], [0.73, 7.235, 9.544], [3.715, 6.946, 8.476], [6.757, 3.335, 7.724], [6.28, 6.556, 7.408], [4.232, 8.713, 0.582], [3.371, 2.12, 3.789], [0.082, 5.79, 3.549], [10.142, 0.988, 4.797], [8.77, 7.615, 0.723], [0.825, 3.233, 3.233], [7.405, 6.068, 3.479], [4.25, 4.299, 7.652], [2.814, 6.173, 0.425], [3.43, 6.467, 5.967], [2.785, 9.572, 8.564], [4.378, 7.01, 2.537], [0.115, 1.084, 0.965], [0.274, 4.857, 1.055], [5.794, 4.426, 2.467], [1.081, 8.218, 4.658], [6.53, 8.109, 1.633], [8.759, 7.515, 8.295], [5.637, 4.091, 5.427], [5.768, 7.812, 5.071], [8.697, 3.848, 2.617], [2.253, 3.807, 5.465], [7.489, 9.738, 6.546], [9.803, 9.435, 2.454], [8.315, 4.444, 5.491], [3.775, 3.833, 0.198], [1.919, 4.888, 8.634], [3.998, 1.411, 1.172], [6.03, 2.567, 10.147], [7.613, 9.16, 3.682], [4.736, 9.404, 6.913], [9.482, 9.655, 9.506], [8.732, 7.343, 5.597], [8.49, 1.93, 9.406], [7.925, 4.54, 9.597], [4.698, 9.72, 3.027], [7.171, 2.149, 4.08], [0.056, 9.368, 6.877], [1.562, 9.06, 0.744], [4.96, 1.745, 6.523], [3.886, 1.667, 8.838], [0.638, 5.906, 6.373], [7.935, 0.342, 1.188], [2.958, 4.587, 3.004], [1.895, 0.178, 2.887]], "Si": [[7.294, 3.062, 9.284], [0.834, 10.032, 1.772], [9.55, 8.018, 9.634], [4.988, 8.448, 2.013], [2.364, 3.343, 3.886], [10.226, 4.514, 2.608], [4.388, 2.297, 10.206], [9.04, 0.709, 0.043], [5.326, 3.297, 6.835]], "Ta": [[1.018, 9.959, 5.406], [4.232, 5.264, 1.793], [4.875, 7.524, 6.719], [2.777, 8.262, 9.778], [7.101, 4.103, 4.141], [2.315, 5.169, 6.754]], "Y": [[9.027, 1.513, 3.106], [8.13, 5.48, 7.397], [6.14, 0.118, 5.16], [7.352, 5.826, 1.172]]}}, "structure_relaxed_by_dft": {"cubic_cell_side_angstrom": 10.283, "positions_angstrom": {"Al": [[3.533, 0.784, 2.684], [3.953, 5.254, 9.277], [0.128, 6.837, 4.935], [7.408, 7.567, 4.383], [8.77, 8.686, 6.901], [1.248, 5.569, 10.142], [8.074, 9.006, 1.937], [3.753, 0.54, 7.501]], "O": [[5.335, 5.744, 0.14], [2.53, 0.464, 6.194], [0.697, 7.189, 9.525], [3.66, 6.914, 8.427], [6.776, 3.356, 7.693], [6.244, 6.542, 7.453], [4.174, 8.705, 0.591], [3.35, 2.084, 3.832], [0.097, 5.784, 3.572], [10.132, 0.939, 4.805], [8.75, 7.621, 0.723], [0.841, 3.218, 3.264], [7.416, 6.086, 3.445], [4.269, 4.295, 7.642], [2.811, 6.165, 0.442], [3.457, 6.447, 5.894], [2.819, 9.547, 8.571], [4.403, 6.994, 2.547], [0.087, 1.098, 0.928], [0.3, 4.829, 1.087], [5.791, 4.469, 2.449], [1.097, 8.258, 4.663], [6.498, 8.139, 1.618], [8.75, 7.51, 8.288], [5.65, 4.067, 5.409], [5.823, 7.826, 5.109], [8.714, 3.834, 2.657], [2.258, 3.803, 5.503], [7.526, 9.768, 6.556], [9.783, 9.455, 2.443], [8.288, 4.485, 5.482], [3.759, 3.826, 0.201], [1.942, 4.86, 8.64], [4.085, 1.42, 1.207], [6.041, 2.623, 10.135], [7.608, 9.177, 3.68], [4.768, 9.374, 6.953], [9.433, 9.645, 9.496], [8.755, 7.354, 5.597], [8.48, 1.934, 9.377], [7.945, 4.552, 9.561], [4.667, 9.701, 3.037], [7.181, 2.162, 4.075], [0.086, 9.367, 6.929], [1.48, 9.053, 0.676], [4.975, 1.739, 6.519], [3.906, 1.663, 8.857], [0.712, 5.96, 6.388], [7.909, 0.365, 1.171], [2.984, 4.56, 3.041], [1.877, 0.209, 2.811]], "Si": [[7.297, 3.078, 9.255], [0.805, 10.039, 1.723], [9.532, 8.01, 9.636], [4.955, 8.45, 2.01], [2.373, 3.328, 3.922], [10.238, 4.501, 2.639], [4.405, 2.308, 10.222], [9.011, 0.716, 0.026], [5.329, 3.291, 6.824]], "Ta": [[1.022, 9.964, 5.464], [4.207, 5.266, 1.792], [4.872, 7.507, 6.707], [2.74, 8.236, 9.77], [7.109, 4.103, 4.133], [2.358, 5.191, 6.76]], "Y": [[9.036, 1.496, 3.122], [8.088, 5.49, 7.395], [6.148, 0.077, 5.193], [7.273, 5.871, 1.141]]}}, "run_times": ["a learned potential's quench at 7 K/ps in LAMMPS, 4 melts to a run, 4 runs (397 to 400 atoms): 3,955 to 4,462 s each on 4 vCPUs (AMD EPYC).", "a learned potential's quench of 6 small cells in LAMMPS (78 atoms): 250 s on 4 vCPUs (AMD EPYC).", "r²SCAN relaxation, 6 runs (78 to 83 atoms): 28 to 87 s each on 16 vCPUs (AMD EPYC).", "r²SCAN single point, 6 runs (78 to 83 atoms): 6 to 11 s each on 16 vCPUs (AMD EPYC).", "HSE06 single point, 6 runs (78 to 83 atoms): 14 to 30 s each on 16 vCPUs (AMD EPYC, Intel Xeon)."]}